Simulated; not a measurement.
{"title": "N dissolved in Ti, between its sites and at its vacancies", "series": ["Light impurities in Ti, at vacancies", "Light impurities in Ti, between the sites", "N in elemental metals, at vacancies", "N in elemental metals, between the sites"], "method": "Plane-wave PAW DFT in VASP 6.6.1, in a neutral periodic cell of the ideal crystal, of fixed size, with no spin–orbit coupling. The supercells have no spin, though PBEsol tested the guest's main structures for a moment. The learned potentials PET-OMat-S 1.0 and PET-MAD-S 1.6 proposed structures and shaped the optimiser's steps, and give none of the values. r²SCAN relaxed them with quicker settings: a coarse 2×2×2 k-mesh, a smearing of 0.2 eV, a cutoff of 400 eV, and softer PAW datasets, some with fewer semicore shells. Those also gave the guest's force constants, by central differences with the host held still. Its final energies are single points at 500 eV, with the recommended or harder datasets, on a 5×5×4 mesh in the coarse mesh's density (Harris's energy), extrapolated from a smearing of 0.1 eV to none. For those each structure was given any symmetry that it had within 0.1 Å, and stretched to those datasets' lattice, which was relaxed at 800 eV. r²SCAN+rVV10, PBEsol and RPBE gave single points at those structures on the coarse mesh, stretched to each one's own lattice (for r²SCAN+rVV10 only to first order, by the pressure), and take r²SCAN's correction for the mesh and its force constants. Each relaxed its own gases and elements.", "search": "Each potential relaxed the guest from starts all over the crystal and within 2.8 Å of each vacancy, and shook the lowest forms. r²SCAN screened the unlike low ones by single points, and relaxed the likeliest. A lower form can be missed, and the guest meets no other defect or guest. Twenty random cases were searched again, harder and from another seed but with the same potentials. They gave no lower interstitial, and one trap that was 0.04 eV lower. ", "definitions": "A solution energy is that of putting one guest atom in the crystal, in the lowest form found, and is positive where that costs energy. It's static unless it has the zero-point energies, of the guest and the gas alone. At a vacancy the guest may take the empty site or lie beside it, and the removed atom joins the host. A binding energy is that gained when an interstitial guest meets a vacancy that is already there. A solubility is the guests per host atom in equilibrium with 1 bar of each named gas, for an ideal gas and guests that don't meet. Above about −2 it only says how far the guest's activity must fall for the solution to be dilute, and any compound that the guest forms with the host would cap it. Values at a temperature count the guest's own harmonic vibrations and its equivalent places, but not the host's vibrations, expansion, melting or changes of phase, which can be worth a decade or two. A relaxation volume is the defect's swelling of the crystal at a fixed shape: the rise in the cell's pressure times its volume, over the bulk modulus for an even scaling of the perfect crystal. A free crystal's can differ much where the crystal is anisotropic or its atoms shift under pressure, and a small one even in sign. The strain energy is roughly what the even swelling would release, and hasn't been taken off.", "known_errors": "The main method was set against measurements of B, C, N or O in metals, few of which are the metals of chips: 4 heats of solution were off by 35% on average (0.32 eV, at worst 0.76, and 1 too high), and their changes between hosts by 29%, with the right sign in 3 of the 3 large ones; 3 heats of solution under −2 eV were off by 3% on average (0.18 eV, at worst 0.25, and 2 too high), and their changes between hosts by 15%, with the right sign in 2 of the 2 large ones; 3 solubilities were off by 1.6 decades on average (at worst 1.6, and 1 too high). That missed our marks for the heats of solution. Any other quantity here is unchecked. In tests, a still finer mesh moved solution and binding energies by up to 0.07 eV (6%) in eight cases, harder datasets at 600 eV by up to 0.04 eV (1%) in six, and a self-consistent density moved five solution energies by up to 0.03 eV (1%). Seventeen metals' vacancies were within 3% of a second program's. The fine mesh's own correction can be 0.6 eV (20 to 60%), so the other methods, which borrow it, aren't wholly independent. The cell's size wasn't tested. Relaxation volumes come from the coarse mesh, and were up to 12% off for five interstitials, and probably about 20% for copper's vacancy, though one doubtful test gave 50%.", "host": {"name": "Ti", "structure": "hexagonal close-packed", "space_group": "P6_3/mmc (194)", "r²SCAN lattice constants, Å": [2.939, 2.939, 4.644], "r²SCAN bulk modulus, under a uniform stretch with no relaxation, GPa": 117, "supercell": "96 sites, about 12 Å or more from their images"}, "forms": {"as an interstitial": {"solution energy, eV": {"from N₂ gas": {"static": {"r²SCAN": -4.23, "r²SCAN+rVV10": -4.37, "PBEsol": -4.14, "RPBE": -3.39}, "with zero-point energies": {"r²SCAN": -4.21, "r²SCAN+rVV10": -4.35, "PBEsol": -4.12, "RPBE": -3.36}}, "from NH₃, leaving H₂": {"static": {"r²SCAN": -3.24, "r²SCAN+rVV10": -3.38, "PBEsol": -2.91, "RPBE": -2.57}, "with zero-point energies": {"r²SCAN": -3.66, "r²SCAN+rVV10": -3.79, "PBEsol": -3.32, "RPBE": -2.97}}}, "agreement": "r²SCAN, r²SCAN+rVV10, PBEsol and RPBE put the static solution energy from N₂ gas from -4.37 to -3.39 eV, a spread of 23% of r²SCAN's value.", "log₁₀ of the solubility in this form": {"under N₂": {"100 °C": {"r²SCAN": 52.6, "r²SCAN+rVV10": 54.5, "PBEsol": 51.4, "RPBE": 41.1}, "400 °C": {"r²SCAN": 27.1, "r²SCAN+rVV10": 28.2, "PBEsol": 26.4, "RPBE": 20.8}, "800 °C": {"r²SCAN": 15.4, "r²SCAN+rVV10": 16.1, "PBEsol": 15.0, "RPBE": 11.4}}, "under NH₃ and H₂": {"100 °C": {"r²SCAN": 49.3, "r²SCAN+rVV10": 51.2, "PBEsol": 44.8, "RPBE": 40.1}, "400 °C": {"r²SCAN": 27.9, "r²SCAN+rVV10": 28.9, "PBEsol": 25.4, "RPBE": 22.7}, "800 °C": {"r²SCAN": 18.1, "r²SCAN+rVV10": 18.8, "PBEsol": 16.6, "RPBE": 14.9}}}, "r²SCAN's lowest form": {"form": "The guest lies 2.05 Å from the nearest site, which is one of Ti.", "guest's nearest atoms' distances, Å": {"Ti": [2.06, 2.06, 2.06, 2.06, 2.06, 2.06]}, "guest's Bader charge, e": -1.93, "guest's Bader volume, Å³": 11.1, "quanta of the guest's vibrations, meV": [67, 67, 68], "relaxation volume, Å³": 4.9, "strain energy of the fixed cell, eV": 0.01, "atoms around the guest (x y z from it, Å)": "Ti 0.00 1.68 -1.19; Ti -1.46 -0.84 -1.19; Ti 1.46 -0.84 -1.19; Ti -1.46 0.84 1.19; Ti 1.46 0.84 1.19; Ti 0.00 -1.68 1.19; Ti -2.96 1.71 -1.19; Ti 2.96 1.71 -1.19"}}, "at a vacancy": {"lone vacancy's formation energy, eV": {"r²SCAN": 2.33, "r²SCAN+rVV10": 2.42, "PBEsol": 2.19, "RPBE": 2.05}, "solution energy, with the making of the vacancy, eV": {"from N₂ gas": {"static": {"r²SCAN": -1.77, "r²SCAN+rVV10": -1.82, "PBEsol": -1.84, "RPBE": -1.22}, "with zero-point energies": {"r²SCAN": -1.75, "r²SCAN+rVV10": -1.8, "PBEsol": -1.81, "RPBE": -1.19}}, "from NH₃, leaving H₂": {"static": {"r²SCAN": -0.78, "r²SCAN+rVV10": -0.83, "PBEsol": -0.61, "RPBE": -0.4}, "with zero-point energies": {"r²SCAN": -1.2, "r²SCAN+rVV10": -1.25, "PBEsol": -1.02, "RPBE": -0.8}}}, "binding energy, eV": {"static": {"r²SCAN": -0.13, "r²SCAN+rVV10": -0.13, "PBEsol": -0.11, "RPBE": -0.12}, "with zero-point energies": {"r²SCAN": -0.13, "r²SCAN+rVV10": -0.13, "PBEsol": -0.11, "RPBE": -0.12}}, "agreement": "r²SCAN, r²SCAN+rVV10, PBEsol and RPBE put the static binding energy from -0.13 to -0.11 eV, a spread of 15% of r²SCAN's value.", "note": "The guest is hardly bound, or repelled, at the places tried near that vacancy, and one further off may bind it more.", "log₁₀ of the solubility in this form, with vacancies in equilibrium": {"under N₂": {"100 °C": {"r²SCAN": 20.2, "r²SCAN+rVV10": 20.9, "PBEsol": 21.0, "RPBE": 12.6}, "400 °C": {"r²SCAN": 9.5, "r²SCAN+rVV10": 9.9, "PBEsol": 10.0, "RPBE": 5.3}, "800 °C": {"r²SCAN": 4.6, "r²SCAN+rVV10": 4.9, "PBEsol": 4.9, "RPBE": 2.0}}, "under NH₃ and H₂": {"100 °C": {"r²SCAN": 16.9, "r²SCAN+rVV10": 17.5, "PBEsol": 14.5, "RPBE": 11.5}, "400 °C": {"r²SCAN": 10.3, "r²SCAN+rVV10": 10.6, "PBEsol": 8.9, "RPBE": 7.3}, "800 °C": {"r²SCAN": 7.4, "r²SCAN+rVV10": 7.6, "PBEsol": 6.5, "RPBE": 5.5}}}, "in r²SCAN": {"form": "The guest lies 2.03 Å from the nearest site, which is one of Ti. Site with no atom of its own within 0.7 Å: Ti (3.8 Å from the guest).", "guest's nearest atoms' distances, Å": {"Ti": [2.05, 2.06, 2.06, 2.06, 2.06, 2.06]}, "guest's Bader charge, e": -1.95, "guest's Bader volume, Å³": 11.2, "quanta of the guest's vibrations, meV": [65, 68, 68], "relaxation volume, Å³": -0.3, "strain energy of the fixed cell, eV": 0.0, "atoms around the guest (x y z from it, Å)": "Ti -1.47 -0.85 1.15; Ti 0.03 -1.66 -1.22; Ti -1.43 0.85 -1.22; Ti 0.02 1.67 1.21; Ti 1.46 -0.82 1.21; Ti 1.49 0.86 -1.14; Ti -2.94 1.71 1.16; Ti 0.01 -3.40 1.16"}}}, "run_times": ["a perfect crystal, relaxed in r²SCAN in VASP, 3 runs (2 atoms): 49 to 251 s each on 32 vCPUs (AMD EPYC, Intel Xeon).", "a perfect crystal, relaxed in PBEsol in VASP, 2 runs (2 atoms): 106 to 151 s each on 32 vCPUs (AMD EPYC).", "a perfect crystal, relaxed in RPBE in VASP, 2 runs (2 atoms): 98 to 138 s each on 32 vCPUs (AMD EPYC, Intel Xeon).", "a perfect crystal, relaxed in r²SCAN+rVV10 in VASP, 2 runs (2 atoms): 206 to 262 s each on 32 vCPUs (AMD EPYC).", "a reference gas, relaxed in r²SCAN in VASP, with its vibrations, 3 runs (2 to 4 atoms): 197 to 542 s each on 16 vCPUs (AMD EPYC).", "a reference gas, relaxed in PBEsol in VASP, with its vibrations, 3 runs (2 to 4 atoms): 131 to 211 s each on 16 vCPUs (AMD EPYC).", "a reference gas, relaxed in RPBE in VASP, with its vibrations, 3 runs (2 to 4 atoms): 90 to 210 s each on 16 vCPUs (AMD EPYC).", "a reference gas, relaxed in r²SCAN+rVV10 in VASP, with its vibrations, 3 runs (2 to 4 atoms): 550 to 1,448 s each on 16 vCPUs (AMD EPYC).", "single points in r²SCAN and r²SCAN+rVV10 in VASP, with Bader charges by critic2, and r²SCAN's levels on the fine mesh, 6 runs (95 to 97 atoms): 3,574 to 8,766 s each on 32 vCPUs (AMD EPYC, Intel Xeon).", "a PBEsol single point in VASP, on the coarse mesh, 6 runs (95 to 97 atoms): 702 to 1,588 s each on 16 vCPUs (AMD EPYC, Intel Xeon).", "a RPBE single point in VASP, on the coarse mesh, 6 runs (95 to 97 atoms): 929 to 1,268 s each on 16 vCPUs (AMD EPYC, Intel Xeon).", "a search for forms and paths with the learned potential PET-OMat-S 1.0, which only proposes structures (97 atoms): 504 s on 8 vCPUs (AMD EPYC).", "a search for forms and paths with the learned potential PET-MAD-S 1.6, which only proposes structures (97 atoms): 904 s on 8 vCPUs (AMD EPYC).", "the choice of the next runs, with any further paths from the learned potential PET-OMat-S 1.0, 5 runs: 2 to 3 s each on 4 vCPUs (AMD EPYC).", "a r²SCAN single point in VASP, to screen a proposed structure, 13 runs (95 to 97 atoms): 854 to 2,195 s each on 16 vCPUs (AMD EPYC, Intel Xeon).", "a r²SCAN relaxation in VASP, with the guest's force constants, 2 runs (96 to 97 atoms): 3,810 to 4,332 s each on 32 vCPUs (AMD EPYC, Intel Xeon).", "a r²SCAN search for a saddle in VASP, with the guest's force constants and a descent to its ends, 2 runs (97 atoms): 7,015 to 10,864 s each on 32 vCPUs (AMD EPYC).", "PBEsol single points in VASP, with and without spin, 3 runs (96 to 97 atoms): 1,905 to 2,384 s each on 16 vCPUs (AMD EPYC, Intel Xeon).", "a search for single sites' forms with the learned potential PET-MAD-S 1.6, which only proposes structures (95 atoms): 170 s on 4 vCPUs (AMD EPYC).", "a search for single sites' forms with the learned potential PET-OMat-S 1.0, which only proposes structures (95 atoms): 131 s on 4 vCPUs (AMD EPYC).", "a r²SCAN relaxation in VASP (95 atoms): 1,692 s on 32 vCPUs (AMD EPYC).", "a search for the guest's forms at a vacancy with the learned potential PET-OMat-S 1.0, which only proposes structures (96 atoms): 128 s on 8 vCPUs (AMD EPYC).", "a search for the guest's forms at a vacancy with the learned potential PET-MAD-S 1.6, which only proposes structures (96 atoms): 201 s on 8 vCPUs (AMD EPYC)."]}